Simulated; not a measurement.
{"formula": "Y3IrGa5", "space_group": "P-62m", "property": "orbital make-up of the electronic states", "method": {"name": "r²SCAN, with Löwdin's projections of the states", "program": "our DFT code", "known_error": "In our tests on 61 crystals, our DFT code and VASP agreed within 0.05 eV on a centre and 1 point on a share nine times in ten, but another choice of orbitals often changes a share by 10 to 60% of itself, and typically moves a centre by 0.1 eV, or by 0.3 for an early metal's d and 0.7 for a metal's p."}, "notes": ["Our DFT code projects the states on free atoms' orbitals, made orthogonal by Löwdin's method, and our own script averages over energy, so counts and shares are approximate.", "A shell's centre is the mean energy of the middle 80% of its filled states, over all its element's atoms, and its marks are the means around their 10% and 90% points. Its count includes its share of the bonds, so a formally empty shell has one too.", "Energies are from the Fermi level, and states are counted down to −12 eV, or −17 for Y 4d, Ga 4s and Ga 4p. A shell may have gaps between its marks, so its centre is a mean and needn't be a level. Weight in a distant band can pull a mark far out, and the centre too.", "Densities of states are of both spins, and are converged to about 5%, except beside narrow peaks and in dips. Those at the Fermi level are averaged over about 0.1 eV, so beside a steep edge they take in its tail.", "The rest of the states lies in shells that aren't named, such as most elements' outer s, or in no orbital, as between the atoms. Most metals' empty p shells aren't projected on, so their neighbours' counts and shares take in part of that weight.", "The d shell of Y is wide enough to take in part of the neighbours' states, so its weight in the filled states and at the Fermi level can be too high.", "These states are calculated without spin–orbit coupling, which would split Ir 5d."], "values": {"filled_shells": {"Y 4d": {"electrons_per_atom": 2.0, "centre_eV": -2.24, "lower_mark_eV": -6.5, "upper_mark_eV": -0.4}, "Ir 5d": {"electrons_per_atom": 8.0, "centre_eV": -2.52, "lower_mark_eV": -4.1, "upper_mark_eV": -1.1}, "Ga 4s": {"electrons_per_atom": 1.0, "centre_eV": -6.58, "lower_mark_eV": -9.1, "upper_mark_eV": -2.9}, "Ga 4p": {"electrons_per_atom": 2.3, "centre_eV": -2.68, "lower_mark_eV": -7.0, "upper_mark_eV": -0.6}}, "states_at_the_fermi_level_per_eV_per_atom": 0.29, "mean_states_per_eV_per_atom_in_ranges_from_the_fermi_level": {"−1.5 to 0 eV": 0.64, "−0.3 to 0 eV": 0.39, "0 to 0.3 eV": 0.25, "0 to 1.5 eV": 0.27}, "shares_at_the_fermi_level_percent": {"Y 4d": 41, "Ga 4p": 40, "Ir 5d": 10, "Ga 4s": 4, "the rest": 6}, "states_at_the_fermi_level_per_eV_per_atom_of_its_element": {"Y 4d": 0.35, "Ir 5d": 0.26, "Ga 4s": 0.019, "Ga 4p": 0.21}}, "structure": {"cell": {"a": 6.921, "c": 4.271}, "sites": [["Y", "3f", 0.4132, 0, 0], ["Ir", "1a", 0, 0, 0], ["Ga", "2d", "1/3", "2/3", 0.5], ["Ga", "3g", 0.766, 0, 0.5]], "relaxed_in": "r²SCAN", "starting_structure": "a guess, made by putting other elements into another crystal's structure, and relaxing or resizing it with learned potentials"}, "ground_state": {"method": "r²SCAN", "program": "our DFT code", "energy_above_hull_meV_per_atom": 0, "magnetic_order": "none"}, "notes_on_the_results": {"notes": ["Within 1.5 eV of the Fermi level the density of states, per eV and atom and averaged over about 0.1 eV, is highest (1.13) at −0.85 eV. It stays above half of that from −1.28 to −0.53 eV. Within 1.5 eV of the Fermi level it is lowest (0.22) at +0.75 eV."]}, "run_times": {"this_property": ["Our DFT code, r²SCAN single point with density of states (9 atoms, 288 k-points, 1,815-point k-mesh for the density of states): 65 s on 4 vCPUs (AMD EPYC)."]}}